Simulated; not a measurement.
{"material": "I4/mmm TiAl₃(101) on Fm-3m Rb₂SnCl₆(111)", "family": "metals on semiconductors and insulators", "design": {"substrate": "Rb2SnCl6", "film": "TiAl3", "fit": 1}, "method": "One abrupt interface between two stoichiometric slabs in vacuum, at 0 K, with the film strained to the substrate. Indices are on the axes of each space group's standard setting. Each crystal was relaxed beforehand in r²SCAN+rVV10 in VASP. The learned potential PET-MAD ranked its faces and endings, and with D3 chose the arrangement, and but for magnetic metals and some other magnets set the film's thinning and inner displacements and each slab's far face, which DFT holds as they are. r²SCAN+rVV10 in our DFT code (PAW, 480 eV, dipole correction) relaxed up to 6 Å on each side of the interface, and the same atoms of each slab alone, for up to three pairs of endings. The values are those of the pair with the highest work of separation less the cost of its two cuts, which is the potential's less what the bare slabs gain in DFT. Band edges are those of the unstrained bulk crystals in HSE06, plus any spin–orbit shift from r²SCAN in VASP, lined up by the atoms' potentials in each slab's middle, and followed to the interface along any field there.", "check_against_measurements": {"summary": "The barriers were compared with published measurements on 249 pairs, whatever face was measured and with a pair's two barriers related by its measured gap, and were 0.45 eV off for electrons and 0.53 for holes (root mean square), with the largest misses on wide gaps. Their differences between two substrates under one metal beat predicting none, though for electrons only narrowly without the gaps of over 5 eV, but those between two metals on one substrate didn't: they were 0.44 eV off against 0.38, though 70% of those measured at 0.2 eV or more had the right sign. The works were compared with those of 62 pairs, mostly from liquid drops on ceramics or glass and then raised by 28% (the median by which the solid metals' calculated surface energies exceed their liquids' measured surface tensions), and were 0.76 J/m² too high on average, most of all on nitrides, SiC and diamond, and their differences were worse than predicting none (1.04 against 0.54 J/m²). The dipole is unchecked. Where two metals' barriers were calculated to differ by 0.65 eV or more, the measured difference was typically a third of that, so a ranking of metals is the calculation's, and may not hold in real contacts. The 25 electron barriers that were calculated at 0.6 eV or less, with 1.5 eV or more for holes, were 0.5 eV too low on average. About a fifth of the library was added after this comparison: most of its magnets, ordered alloys and semimetals, every crystal of over 24 atoms, and those with Pr, Nd or a noble gas. Eleven electron barriers with those metals, seven of them Cr's, were then 0.77 eV off, or 0.43 without Cr on BN, which was 2.2 eV too low. Three more were stopped unfinished.", "properties": {"electron barrier": {"bar": "missed, with an error in a change of substrate of 0.63 eV, against a bar of 0.40 and 1.31 for predicting no change", "least_change_taken_as_resolved": "0.65 eV"}, "hole barrier": {"bar": "missed, with an error in a change of substrate of 0.80 eV, against a bar of 0.40 and 1.71 for predicting no change", "least_change_taken_as_resolved": "0.8 eV"}}, "failed": {"a barrier's change between two metals on one substrate": "an error of 0.44 eV, against a bar of 0.40 and 0.38 for predicting no change", "work of separation": "an error in a change of 1.04 J/m², against a bar of 0.45 and 0.54 for predicting no change"}}, "known_limit": "Against measurements of liquid metals on crystals with a gap, this method's works of separation did worse than predicting no change. They are those of ideal, clean faces, and can be many times the measured ones, above all on diamond, SiC and nitrides. Our DFT code often warns that a k-mesh, which is shifted off Γ, lacks the crystal's symmetry. For 107 bulk crystals with that warning, the HSE06 gaps were within 0.1 eV of VASP's. Its effect on the slabs is untested.", "warnings": ["Nothing tests how far the two crystals would react in time, or whether this interface could be grown. Other faces, endings or oxygen contents can give very different values."], "caution": "Some of these results are doubtful; see the notes after them.", "substrate": {"formula": "Rb2SnCl6", "space_group": "Fm-3m", "lattice_lengths_A": [10.023, 10.023, 10.023], "face": "(111)", "cells_in_the_ending": 1, "outer_planes_before_relaxing": "RbCl₃, Sn at 1.4 Å, RbCl₃ at 2.9 Å", "on_the_relaxed_bare_face": "each element's outermost atom lies at a depth of 0.0 Å for Cl, 0.2 Å for Rb and 1.4 Å for Sn", "hse06_gap_eV": 3.78, "r2scan_rvv10_gap_without_spin_orbit_coupling_eV": 2.93, "spin_orbit_coupling_included": true, "bare_ionisation_energy_eV": 7.71, "bare_electron_affinity_eV": 3.94}, "film": {"formula": "TiAl3", "space_group": "I4/mmm", "lattice_lengths_A": [3.816, 3.816, 8.548], "face": "(101)", "cells_in_the_ending": 1, "outer_planes_before_relaxing": "Al, Ti at 0.9 Å, Al at 1.7 Å, Al at 2.6 Å", "on_the_relaxed_bare_face": "each element's outermost atom lies at a depth of 0.0 Å for Al and 0.8 Å for Ti", "note": "The lattice lengths are the unstrained crystal's, and the bare levels the strained film's.", "bare_work_function_eV": 4.48}, "fit": "5 cells of TiAl₃(101) on 2 of Rb₂SnCl₆(111), with [1-3-1] along [10-1], in 87.0 Å² and 152 atoms; the film is strained by +1.6% and −4.2% in the plane and +0.9% along its normal", "values": {"electron_barrier_eV": -0.29, "hole_barrier_eV": 4.06, "work_of_separation_J_per_m2": 1.37, "shortest_distance_across_A": 2.3, "interface_dipole_eV": 0.83}, "standard_errors": {"electron_barrier_eV": 0.29, "hole_barrier_eV": 0.29, "interface_dipole_eV": 0.29}, "definitions": {"electron_barrier_eV": "The substrate's conduction edge less the Fermi level.", "hole_barrier_eV": "The Fermi level less the substrate's valence edge.", "work_of_separation_J_per_m2": "The energy to part the interface into two relaxed slabs, with the film still strained.", "shortest_distance_across_A": "The shortest distance between an atom of the substrate and one of the film.", "interface_dipole_eV": "How far joining raises the film's levels against the substrate's, from where a common vacuum level puts them.", "standard_errors": "Rough allowances for tied endings, a field in a slab, charge in r²SCAN's bands or a semimetal's gap on the k-mesh. They aren't statistical, and leave out the method's own error."}, "search": ["the learned potential PET-MAD, with D3's dispersion, relaxed 32 placings of 2 pairs of endings, and has a work of separation of 1.54 J/m² for this one", "Rb₂SnCl₆ ends, before relaxing and in one cell of its face, in RbCl₃, Sn at 1.4 Å, RbCl₃ at 2.9 Å", "TiAl₃ ends, before relaxing and in one cell of its face, in Al, Ti at 0.9 Å, Al at 1.7 Å, Al at 2.6 Å"], "other_endings": [], "bonding": "shortest distance across 2.30 Å (Al–Cl, the film's atom first); contacts within 1.17 times their covalent radii and 0.7 Å of both atoms' shortest: Al–Cl 6.9 per nm² at 2.30–2.43 Å, Ti–Cl 5.7 per nm² at 2.47–2.60 Å", "structure": {"cell_A": [[7.087, 0.0, 0.0], [0.0, 12.275, 0.0], [0.0, 0.0, 50.4]], "symbols": "Rb Cl Cl Cl Sn Cl Cl Cl Rb Rb Cl Cl Cl Sn Cl Cl Cl Rb Rb Cl Cl Cl Sn Cl Cl Cl Rb Rb Cl Cl Cl Sn Cl Cl Cl Rb Rb Cl Cl Cl Sn Cl Cl Cl Rb Rb Cl Cl Cl Sn Cl Cl Cl Rb Rb Cl Cl Cl Sn Cl Cl Cl Rb Rb Cl Cl Cl Sn Cl Cl Cl Rb Al Al Ti Al Al Al Ti Al Al Al Ti Al Al Al Ti Al Al Al Ti Al Al Al Ti Al Al Al Ti Al Al Al Ti Al Al Al Ti Al Al Al Ti Al Al Al Ti Al Al Al Ti Al Al Al Ti Al Al Al Ti Al Al Al Ti Al Al Al Ti Al Al Al Ti Al Al Al Ti Al Al Al Ti Al Al Al Ti Al", "substrate_atoms": 72, "positions_from_the_learned_potential_A": [[7.09, 4.09, 7.14], [5.34, 1.0, 6.98], [3.54, 4.13, 6.97], [1.74, 1.01, 6.98], [0.0, 12.28, 8.35], [5.26, 5.15, 9.8], [7.08, 1.98, 9.8], [1.83, 5.14, 9.8], [3.54, 2.05, 9.87], [0.0, 0.0, 12.75], [1.82, 3.04, 12.78], [3.54, 0.05, 12.78], [5.27, 3.04, 12.78], [3.54, 2.05, 14.19], [5.27, 1.05, 15.6], [3.54, 4.04, 15.6], [1.82, 1.05, 15.6], [0.0, 4.09, 15.64], [3.54, 2.05, 18.53], [5.36, 5.09, 18.57], [0.0, 2.1, 18.57], [1.73, 5.09, 18.57], [0.0, 4.09, 19.98], [1.73, 3.09, 21.39], [0.0, 6.09, 21.39], [5.36, 3.09, 21.39], [0.0, 0.0, 21.43], [7.04, 4.2, 24.13], [5.17, 0.92, 24.5], [3.59, 4.12, 24.87], [1.6, 1.19, 24.43], [7.03, 0.07, 25.9], [6.92, 6.12, 29.03], [6.3, 2.68, 28.15], [2.48, 3.87, 29.05], [3.4, 1.64, 27.08], [3.54, 10.23, 7.14], [1.8, 7.14, 6.98], [7.09, 10.27, 6.97], [5.28, 7.15, 6.98], [3.55, 6.14, 8.35], [1.72, 11.28, 9.8], [3.54, 8.12, 9.8], [5.37, 11.28, 9.8], [0.0, 8.19, 9.87], [3.54, 6.14, 12.75], [5.36, 9.18, 12.78], [0.0, 6.19, 12.78], [1.73, 9.18, 12.78], [0.0, 8.18, 14.19], [1.73, 7.19, 15.6], [0.0, 10.18, 15.6], [5.36, 7.19, 15.6], [3.54, 10.23, 15.64], [0.0, 8.18, 18.53], [1.82, 11.23, 18.57], [3.54, 8.23, 18.57], [5.27, 11.23, 18.57], [3.54, 10.23, 19.98], [5.27, 9.23, 21.39], [3.54, 12.22, 21.39], [1.82, 9.23, 21.39], [3.54, 6.14, 21.43], [3.53, 10.12, 24.0], [1.77, 7.13, 25.1], [0.06, 10.3, 24.42], [5.26, 7.22, 24.85], [3.64, 6.08, 26.41], [1.38, 11.05, 29.02], [4.12, 8.55, 28.98], [5.03, 11.78, 28.98], [6.97, 8.7, 27.18], [5.57, 4.49, 43.43], [5.92, 1.93, 42.68], [3.4, 1.67, 41.81], [5.05, 3.81, 40.91], [5.3, 1.06, 40.05], [6.95, 3.22, 39.17], [4.36, 2.9, 38.31], [6.02, 5.05, 37.43], [6.25, 2.29, 36.55], [3.65, 1.99, 35.69], [5.32, 4.12, 34.8], [5.56, 1.36, 33.93], [0.13, 3.53, 33.06], [4.6, 3.19, 32.12], [2.02, 2.86, 31.31], [6.49, 2.62, 30.42], [1.32, 2.04, 43.43], [1.66, 11.75, 42.68], [6.24, 11.49, 41.81], [0.8, 1.36, 40.91], [1.04, 10.88, 40.05], [2.7, 0.76, 39.17], [0.11, 0.45, 38.31], [1.77, 2.59, 37.43], [2.0, 12.11, 36.55], [6.49, 11.81, 35.68], [1.05, 1.68, 34.8], [1.32, 11.19, 33.92], [2.97, 1.09, 33.13], [0.28, 0.77, 32.14], [4.8, 0.41, 31.29], [2.22, 0.22, 30.6], [6.99, 9.4, 43.43], [0.25, 6.84, 42.68], [4.82, 6.58, 41.81], [6.47, 8.72, 40.91], [6.71, 5.97, 40.05], [1.28, 8.13, 39.17], [5.78, 7.81, 38.31], [0.35, 9.96, 37.43], [0.58, 7.2, 36.55], [5.07, 6.9, 35.69], [6.74, 9.05, 34.8], [6.99, 6.27, 33.96], [1.58, 8.43, 33.13], [6.04, 8.09, 32.21], [3.45, 7.78, 31.31], [0.9, 7.52, 30.56], [4.16, 11.86, 43.43], [4.5, 9.29, 42.68], [1.98, 9.03, 41.81], [3.64, 11.18, 40.91], [3.88, 8.42, 40.05], [5.53, 10.58, 39.17], [2.94, 10.27, 38.31], [4.61, 0.14, 37.43], [4.84, 9.66, 36.55], [2.24, 9.37, 35.69], [3.91, 11.49, 34.8], [4.17, 8.73, 33.94], [5.83, 10.9, 33.05], [3.21, 10.56, 32.19], [0.67, 10.17, 31.31], [5.17, 9.92, 30.54], [2.74, 6.94, 43.43], [3.08, 4.38, 42.68], [0.57, 4.12, 41.81], [2.22, 6.26, 40.91], [2.46, 3.51, 40.05], [4.11, 5.67, 39.17], [1.53, 5.36, 38.31], [3.19, 7.5, 37.43], [3.42, 4.75, 36.55], [0.82, 4.44, 35.68], [2.48, 6.58, 34.83], [2.74, 3.81, 33.93], [4.39, 5.99, 33.13], [1.76, 5.66, 32.23], [6.25, 5.37, 31.32], [3.67, 5.13, 30.55]], "relaxed_positions_A": [[7.09, 4.09, 7.14], [5.34, 1.0, 6.98], [3.54, 4.13, 6.97], [1.74, 1.01, 6.98], [0.0, 12.28, 8.35], [5.26, 5.15, 9.8], [7.08, 1.98, 9.8], [1.83, 5.14, 9.8], [3.54, 2.05, 9.87], [0.0, 0.0, 12.75], [1.82, 3.04, 12.78], [3.54, 0.05, 12.78], [5.27, 3.04, 12.78], [3.54, 2.05, 14.19], [5.27, 1.05, 15.6], [3.54, 4.04, 15.6], [1.82, 1.05, 15.6], [0.0, 4.09, 15.64], [3.54, 2.05, 18.53], [5.36, 5.09, 18.57], [0.0, 2.1, 18.57], [1.73, 5.09, 18.57], [0.0, 4.09, 19.98], [1.73, 3.09, 21.39], [0.0, 6.09, 21.39], [5.36, 3.09, 21.39], [0.0, 0.0, 21.43], [7.05, 4.2, 24.2], [5.11, 0.9, 24.49], [3.59, 4.1, 24.89], [1.56, 1.2, 24.47], [6.97, 0.07, 25.91], [6.88, 6.07, 28.97], [6.32, 2.65, 28.06], [2.41, 3.91, 28.98], [3.37, 1.61, 27.16], [3.54, 10.23, 7.14], [1.8, 7.14, 6.98], [7.09, 10.27, 6.97], [5.28, 7.15, 6.98], [3.55, 6.14, 8.35], [1.72, 11.28, 9.8], [3.54, 8.12, 9.8], [5.37, 11.28, 9.8], [0.0, 8.19, 9.87], [3.54, 6.14, 12.75], [5.36, 9.18, 12.78], [0.0, 6.19, 12.78], [1.73, 9.18, 12.78], [0.0, 8.18, 14.19], [1.73, 7.19, 15.6], [0.0, 10.18, 15.6], [5.36, 7.19, 15.6], [3.54, 10.23, 15.64], [0.0, 8.18, 18.53], [1.82, 11.23, 18.57], [3.54, 8.23, 18.57], [5.27, 11.23, 18.57], [3.54, 10.23, 19.98], [5.27, 9.23, 21.39], [3.54, 12.22, 21.39], [1.82, 9.23, 21.39], [3.54, 6.14, 21.43], [3.53, 10.12, 24.06], [1.81, 7.13, 25.11], [0.05, 10.3, 24.4], [5.28, 7.2, 24.84], [3.67, 6.08, 26.44], [1.42, 11.09, 28.87], [4.15, 8.56, 28.87], [5.1, 11.74, 28.94], [7.01, 8.71, 27.19], [5.58, 4.5, 43.43], [5.92, 1.94, 42.68], [3.41, 1.68, 41.81], [5.06, 3.82, 40.91], [5.3, 1.07, 40.05], [6.95, 3.23, 39.17], [4.37, 2.92, 38.31], [6.03, 5.06, 37.43], [6.26, 2.3, 36.55], [3.65, 2.0, 35.67], [5.33, 4.13, 34.75], [5.56, 1.37, 33.9], [0.15, 3.57, 32.99], [4.61, 3.22, 32.09], [2.04, 2.87, 31.23], [6.47, 2.57, 30.35], [1.33, 2.05, 43.43], [1.67, 11.76, 42.68], [6.24, 11.5, 41.81], [0.81, 1.37, 40.91], [1.05, 10.89, 40.05], [2.7, 0.77, 39.17], [0.12, 0.46, 38.31], [1.78, 2.6, 37.43], [2.01, 12.12, 36.55], [6.5, 11.82, 35.66], [1.06, 1.7, 34.75], [1.33, 11.2, 33.89], [2.98, 1.09, 33.05], [0.31, 0.77, 32.12], [4.79, 0.39, 31.2], [2.2, 0.27, 30.5], [7.0, 9.41, 43.43], [0.25, 6.85, 42.68], [4.82, 6.59, 41.81], [6.48, 8.73, 40.91], [6.72, 5.98, 40.05], [1.28, 8.14, 39.17], [5.79, 7.83, 38.31], [0.36, 9.97, 37.43], [0.59, 7.21, 36.55], [5.08, 6.91, 35.68], [6.74, 9.06, 34.77], [6.98, 6.28, 33.94], [1.59, 8.46, 33.06], [6.06, 8.08, 32.18], [3.43, 7.78, 31.25], [0.87, 7.53, 30.47], [4.16, 11.87, 43.43], [4.5, 9.3, 42.68], [1.99, 9.05, 41.81], [3.64, 11.19, 40.91], [3.88, 8.44, 40.05], [5.54, 10.59, 39.17], [2.95, 10.28, 38.31], [4.61, 0.15, 37.43], [4.84, 9.67, 36.55], [2.24, 9.37, 35.68], [3.92, 11.5, 34.76], [4.16, 8.74, 33.91], [5.86, 10.91, 32.98], [3.23, 10.59, 32.16], [0.71, 10.19, 31.2], [5.21, 9.85, 30.47], [2.74, 6.96, 43.43], [3.09, 4.39, 42.68], [0.57, 4.14, 41.81], [2.22, 6.28, 40.91], [2.47, 3.53, 40.05], [4.12, 5.68, 39.17], [1.53, 5.37, 38.31], [3.19, 7.51, 37.43], [3.42, 4.76, 36.55], [0.83, 4.44, 35.67], [2.49, 6.59, 34.79], [2.74, 3.82, 33.9], [4.39, 6.01, 33.07], [1.76, 5.7, 32.2], [6.23, 5.39, 31.26], [3.64, 5.14, 30.48]], "largest_force_eV_per_A": 0.035}, "notes_on_the_results": {"warnings": ["The Fermi level has reached r²SCAN's own conduction band, whose carriers hold it back, so the barriers are less sure. The edges are read just behind the relaxed atoms.", "A negative barrier's size isn't reliable, since the edges were corrected after the charge had settled, and the k-mesh misses the band's extremum. It means that there is little or no barrier, and that the other is about the gap.", "The joined cell has rearranged, moving an atom of Cl in Rb₂SnCl₆ by 2.6 Å, and another search could end elsewhere.", "The crystals have begun to react or mix, and the values include that. These atoms have lost at least half of their shortest bonds to their own crystal, and are bonded to the other: 6 Cl of Rb₂SnCl₆ (from Sn to Al)."]}, "run_times": ["structure search with the learned potential PET-MAD and D3 (152 atoms): 297 s on 16 vCPUs (AMD EPYC).", "r²SCAN+rVV10 potentials and edges of a bulk crystal in our DFT code (9 atoms): 10 s on 16 vCPUs (AMD EPYC).", "HSE06 band edges of a bulk crystal in our DFT code (9 atoms): 7 s on 16 vCPUs (AMD EPYC).", "r²SCAN+rVV10 relaxation of a slab in our DFT code, 3 runs (72 to 152 atoms): 51 to 288 s each on 16 vCPUs (AMD EPYC).", "r²SCAN+rVV10 single point of a slab in our DFT code (152 atoms): 170 s on 60 vCPUs (AMD EPYC).", "r²SCAN+rVV10 single point of a slab in our DFT code, 2 runs (72 to 80 atoms): 71 to 103 s each on 16 vCPUs (AMD EPYC)."]}